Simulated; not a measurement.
{"formula": "Fr2K(CO3)2", "space_group": "C2/m", "property": "orbital make-up of the electronic states", "method": {"name": "r²SCAN, with Löwdin's projections of the states", "program": "our DFT code", "known_error": "In our tests on 61 crystals, our DFT code and VASP agreed within 0.05 eV on a centre and 1 point on a share nine times in ten, but another choice of orbitals often changes a share by 10 to 60% of itself, and typically moves a centre by 0.1 eV, or by 0.3 for an early metal's d and 0.7 for a metal's p."}, "notes": ["Our DFT code projects the states on free atoms' orbitals, made orthogonal by Löwdin's method, and our own script averages over energy, so counts and shares are approximate.", "A shell's centre is the mean energy of the middle 80% of its filled states, over all its element's atoms, and its marks are the means around their 10% and 90% points. Its count includes its share of the bonds, so a formally empty shell has one too.", "What a shell has below the lowest energy that is counted, as in the 2s bands of N, O and F, is left out, so its count can be short.", "Energies are from the Fermi level, and states are counted down to −12 eV, or −17 for K 3p. A shell may have gaps between its marks, so its centre is a mean and needn't be a level. Weight in a distant band can pull a mark far out, and the centre too.", "Densities of states are of both spins, and are converged to about 5%, except beside narrow peaks and in dips. Those at the Fermi level are averaged over about 0.1 eV, so beside a steep edge they take in its tail.", "The empty d shells of Fr and K aren't projected on, though those of Ca, Sr and Ba are. So the other atoms' figures take in part of that weight, and can read up to about a fifth higher than they would beside one of those three.", "The rest of the states lies in shells that aren't named, such as most elements' outer s, or in no orbital, as between the atoms. Most metals' empty p shells aren't projected on, so their neighbours' counts and shares take in part of that weight.", "The values leave out spin–orbit coupling.", "The remaining notes are on the crystal's structure and ground state.", "Nearly all the compounds of Fr from which the hull is built are copies of like elements' compounds, so a missing competing phase is likelier than usual.", "Without a U, r²SCAN can turn an insulating oxide or halide with moments into a metal.", "r²SCAN can give a metal moments that are too large, or that the real one lacks, and can choose the wrong order."], "caution": "The crystal's structure or ground state is in some doubt; see the notes after the results.", "values": {"filled_shells": {"K 3p": {"electrons_per_atom": 6.0, "centre_eV": -12.19, "lower_mark_eV": -12.3, "upper_mark_eV": -12.1}, "C 2p": {"electrons_per_atom": 1.4, "centre_eV": -5.95, "lower_mark_eV": -6.7, "upper_mark_eV": -5.3}, "O 2p": {"electrons_per_atom": 4.8, "centre_eV": -3.17, "lower_mark_eV": -7.0, "upper_mark_eV": -1.0}}, "states_at_the_fermi_level_per_eV_per_atom": 0.84, "mean_states_per_eV_per_atom_in_ranges_from_the_fermi_level": {"−1.5 to 0 eV": 0.36, "−0.3 to 0 eV": 0.3, "0 to 0.3 eV": 0.31, "0 to 1.5 eV": 0.061}, "shares_at_the_fermi_level_percent": {"O 2p": 98, "the rest": 2}, "states_at_the_fermi_level_per_eV_per_atom_of_its_element": {"C 2p": 0.0, "O 2p": 1.5}}, "structure": {"cell": {"a": 10.762, "b": 6.195, "c": 7.171, "beta": 120.01}, "sites": [["Fr", "4i", 0.2223, 0, 0.6696], ["K", "2a", 0, 0, 0], ["C", "4i", 0.412, 0, 0.2324], ["O", "4i", 0.2909, 0, 0.2261], ["O", "8j", 0.0283, 0.3209, 0.7671]], "relaxed_in": "r²SCAN", "starting_structure": "a guess, made by putting other elements into another crystal's structure, with its cell estimated from like compounds, by learned potentials and a fit to DFT's volumes"}, "ground_state": {"method": "r²SCAN", "program": "our DFT code", "energy_above_hull_meV_per_atom": 11, "magnetic_order": "ferromagnetic", "kind_of_order_is_decided_in_this_method": false}, "notes_on_the_results": {"notes": ["Within 1.5 eV of the Fermi level the density of states, per eV and atom and averaged over about 0.1 eV, is highest (1.84) at the lower end of that range. Within 1.5 eV of the Fermi level it is lowest (0.000) at the upper end of that range.", "The remaining notes are on the crystal's structure and ground state.", "The crystal's structure is within 0.1 Å of space group R-3m.", "The magnetic order is undecided, since a rougher run with opposed spins, which are slight within the atomic spheres, ended near or below parallel spins and wasn't followed up.", "The ground state's Fermi level lies less than 0.1 eV above a gap of about 0.6 eV, with 1 electron between them for every 11 atoms, and about 0.1 eV below a gap of about 4.5 eV, with 1 hole between them for every 11 atoms."]}, "run_times": {"this_property": ["Our DFT code, r²SCAN single point with density of states (11 atoms, 7×7×7 k-mesh, 13×13×13 k-mesh for the density of states, spin-polarised): 3.0 min on 16 vCPUs (Intel Xeon)."]}}